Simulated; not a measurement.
{"material": "amorphous Si₇₈Sc₂₂ oxide", "family": "silicate, aluminate and oxynitride glasses", "design": {"Al": 0, "Mg": 0, "Sr": 0, "La": 0, "Y": 0, "Sc": 22, "Ta": 0, "Ti": 0, "nitrogen": 0}, "nominal_atomic_percent": {"Si": 26.99, "Sc": 7.61, "O": 65.4}, "method": "One small cell of this glass, which a learned potential quenched from the melt. r²SCAN in the DFT code relaxed the atoms without spin, in a cell whose volume the potential had set, and HSE06 was run on the result. A gap lies between a cell's highest filled and lowest empty levels at Γ, so tail and defect states count. The formation energy is from the elements' crystals and O₂ and N₂ molecules, with no correction. The quench is many orders of magnitude faster than any real melt's, and the glass has no hydrogen or pores, so a deposited film may be denser or lighter. This composition may crystallise or unmix when it is really melted.", "check_against_measurements": "None of these values has been checked against measurements.", "atoms_in_the_cell": {"O": 53, "Sc": 6, "Si": 22}, "shows_crystalline_order": false, "formation_energy_ev_per_atom": -3.023, "r2scan_gap_ev": 4.492, "hse06_gap_ev": 5.832, "relaxation": {"converged": true, "steps": 9, "energy_change_ev": -0.121, "largest_force_left_ev_per_angstrom": 0.057}, "structure_from_the_learned_potential": {"cubic_cell_side_angstrom": 10.545, "positions_angstrom": {"O": [[2.552, 2.703, 10.469], [0.385, 0.115, 2.648], [2.334, 5.149, 9.171], [7.609, 6.152, 4.733], [2.7, 1.249, 3.229], [0.226, 1.005, 10.364], [0.095, 9.018, 7.524], [0.325, 8.061, 2.913], [6.383, 3.738, 0.97], [0.015, 8.58, 0.229], [2.308, 8.005, 9.206], [0.303, 3.31, 9.144], [5.855, 7.675, 7.393], [6.21, 8.039, 3.533], [5.785, 5.436, 3.0], [5.697, 3.554, 5.897], [9.08, 1.272, 8.433], [3.281, 6.713, 7.215], [9.744, 7.085, 5.855], [4.066, 8.942, 5.852], [3.065, 1.347, 5.752], [8.268, 4.814, 2.388], [5.347, 0.171, 10.233], [4.571, 8.581, 1.082], [6.639, 2.991, 3.486], [6.874, 9.642, 1.503], [8.666, 2.824, 10.489], [9.332, 2.301, 4.317], [8.209, 9.742, 3.644], [6.757, 3.763, 8.905], [0.798, 0.924, 6.907], [8.18, 7.426, 1.938], [7.298, 9.874, 7.85], [4.971, 6.534, 5.247], [2.162, 7.491, 1.253], [5.538, 1.068, 4.531], [8.496, 7.577, 8.14], [9.131, 10.472, 6.072], [2.795, 0.344, 8.359], [6.515, 8.331, 9.807], [8.089, 5.47, 10.496], [0.425, 3.144, 2.39], [2.688, 9.217, 3.052], [0.977, 9.588, 5.043], [2.547, 10.181, 0.583], [1.316, 3.095, 4.795], [7.418, 1.616, 6.446], [0.571, 6.528, 7.987], [8.73, 4.746, 6.62], [2.504, 2.877, 7.838], [10.036, 4.9, 4.343], [10.329, 6.127, 1.229], [3.954, 3.266, 4.103]], "Sc": [[3.66, 1.022, 10.015], [7.235, 3.576, 7.046], [7.908, 0.998, 4.4], [1.142, 9.549, 9.54], [3.98, 10.308, 4.511], [1.223, 1.544, 1.63]], "Si": [[0.996, 9.424, 3.413], [3.037, 8.833, 1.439], [0.518, 7.562, 1.355], [10.465, 3.372, 3.911], [2.171, 6.615, 8.423], [5.832, 9.335, 0.332], [2.663, 2.344, 4.402], [0.151, 10.131, 6.302], [9.838, 2.111, 9.626], [8.72, 6.004, 1.36], [6.748, 4.251, 2.455], [7.039, 8.32, 8.281], [7.466, 8.704, 2.686], [5.417, 2.724, 4.575], [7.48, 3.946, 10.307], [8.197, 0.535, 7.322], [6.146, 6.535, 4.162], [9.951, 7.464, 7.409], [1.918, 3.587, 9.218], [2.309, 1.4, 7.226], [9.043, 5.675, 5.358], [4.502, 7.504, 6.473]]}}, "structure_relaxed_by_dft": {"cubic_cell_side_angstrom": 10.545, "positions_angstrom": {"O": [[2.558, 2.691, 10.421], [0.363, 0.123, 2.592], [2.379, 5.17, 9.197], [7.604, 6.119, 4.72], [2.673, 1.307, 3.196], [0.186, 1.009, 10.272], [0.115, 8.951, 7.5], [0.307, 8.068, 2.907], [6.371, 3.719, 0.986], [0.008, 8.588, 0.233], [2.274, 8.036, 9.196], [0.3, 3.388, 9.182], [5.909, 7.759, 7.388], [6.229, 8.024, 3.535], [5.774, 5.432, 3.009], [5.718, 3.498, 5.929], [9.01, 1.533, 8.317], [3.337, 6.751, 7.262], [9.716, 7.017, 5.874], [4.093, 8.956, 5.843], [3.038, 1.377, 5.728], [8.259, 4.793, 2.387], [5.388, 0.169, 10.247], [4.573, 8.603, 1.106], [6.613, 2.985, 3.498], [6.892, 9.637, 1.531], [8.674, 2.851, 10.514], [9.288, 2.287, 4.287], [8.226, 9.726, 3.671], [6.731, 3.732, 8.93], [0.86, 0.829, 7.002], [8.21, 7.422, 1.955], [7.46, 9.873, 7.997], [5.001, 6.537, 5.287], [2.152, 7.507, 1.235], [5.46, 1.063, 4.479], [8.523, 7.513, 8.181], [9.183, 10.481, 6.091], [2.959, 0.411, 8.336], [6.53, 8.297, 9.843], [8.061, 5.476, 10.513], [0.385, 3.122, 2.372], [2.676, 9.253, 3.023], [0.997, 9.628, 5.002], [2.544, 10.192, 0.546], [1.264, 3.077, 4.793], [7.322, 1.477, 6.388], [0.602, 6.482, 7.976], [8.682, 4.659, 6.6], [2.443, 2.927, 7.791], [10.011, 4.879, 4.324], [10.326, 6.117, 1.227], [3.931, 3.312, 4.146]], "Sc": [[3.707, 1.036, 10.028], [7.253, 3.45, 7.089], [7.878, 0.991, 4.375], [1.104, 9.569, 9.542], [3.901, 10.327, 4.522], [1.192, 1.561, 1.579]], "Si": [[0.981, 9.45, 3.372], [3.03, 8.846, 1.419], [0.512, 7.551, 1.359], [10.43, 3.359, 3.892], [2.19, 6.627, 8.432], [5.852, 9.327, 0.351], [2.635, 2.387, 4.38], [0.186, 10.089, 6.308], [9.83, 2.176, 9.601], [8.716, 5.988, 1.371], [6.736, 4.245, 2.468], [7.097, 8.313, 8.331], [7.485, 8.691, 2.705], [5.384, 2.724, 4.592], [7.461, 3.948, 10.317], [8.227, 0.542, 7.309], [6.148, 6.524, 4.166], [9.957, 7.401, 7.415], [1.917, 3.613, 9.21], [2.354, 1.422, 7.234], [9.009, 5.616, 5.365], [4.545, 7.533, 6.489]]}}, "run_times": ["a learned potential's quench at 7 K/ps in LAMMPS, 4 melts to a run, 4 runs (399 to 401 atoms): 2,831 to 3,118 s each on 4 vCPUs (AMD EPYC, Intel Xeon).", "a learned potential's quench of 6 small cells in LAMMPS (81 atoms): 155 s on 4 vCPUs (AMD EPYC).", "r²SCAN relaxation, 6 runs (78 to 81 atoms): 39 to 71 s each on 16 vCPUs (AMD EPYC, Intel Xeon).", "r²SCAN single point, 6 runs (78 to 81 atoms): 5 to 8 s each on 16 vCPUs (AMD EPYC, Intel Xeon).", "HSE06 single point, 6 runs (78 to 81 atoms): 11 to 17 s each on 16 vCPUs (AMD EPYC)."]}